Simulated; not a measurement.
{"series": "Diffusion of Mn in place of Al, with one Al vacancy, along grain boundaries of RhAl (CsCl type)", "what_changes": "the boundary", "about": "These values are gathered from the members' own records, and the series may have further members that aren't given here. A pair of members is compared in the methods that have both. The methods disagree on it if two put it in opposite orders, each by more than any stated margin, and it's otherwise too close to tell if one is within that margin. Signs are counted likewise. A percentage is null where the mean size is within the margin. Agreement between methods doesn't show that they're right.", "quantities": [{"quantity": "migration barrier in the easiest direction, in eV", "methods_and_checks": ["r²SCAN forms and saddles in the DFT code, from a learned potential's search, with the other methods as single points on those structures, scaled to their own lattices. They're at 0 K, with one defect in a small periodic cell. Each migration barrier counts from the lowest state in its own cell, so a boundary that binds the mover can have a higher one than the crystal and still carry more. A migration barrier leaves out the cost of forming the defect. Antisites weren't sought beside a guest, while one of the host's own defects stands for any small group that was found with that atom less or more. Too few measurements could be compared to pass or fail our migration barriers in conducting compounds. The mean error of r²SCAN was 1.56 eV for 3 loosely measured activation energies of guests in films of TiN (205% of their size, with all of ours too high). Such measurements disagree widely, and a film may have open gaps between its grains."], "members": [{"member": "Σ3 (112)[1-10] symmetric tilt boundary", "r²SCAN": 2.16, "PBEsol": 2.28, "RPBE": 1.98}, {"member": "Σ5 (310)[001] symmetric tilt boundary", "r²SCAN": 1.33, "PBEsol": 1.17, "RPBE": 1.14}, {"member": "Σ3 (111)[1-10] symmetric tilt boundary", "r²SCAN": 2.4, "PBEsol": 2.6, "RPBE": 2.23}], "agreement": {"margin": 0.05, "PBEsol against r²SCAN": {"on_each_member's_sign": {"agree": 3, "disagree": 0}, "on_each_pair's_order": {"agree": 3, "disagree": 0}, "mean_difference": 0.0533, "mean_absolute_difference_as_percent_of_the_mean_size": 8.1, "mean_absolute_difference_in_changes_between_members_as_percent_of_their_mean_size": 33.6}, "RPBE against r²SCAN": {"on_each_member's_sign": {"agree": 3, "disagree": 0}, "on_each_pair's_order": {"agree": 3, "disagree": 0}, "mean_difference": -0.18, "mean_absolute_difference_as_percent_of_the_mean_size": 9.2, "mean_absolute_difference_in_changes_between_members_as_percent_of_their_mean_size": 1.9}}}, {"quantity": "segregation energy of the lowest state, in eV (negative where it's bound)", "methods_and_checks": ["r²SCAN forms and saddles in the DFT code, from a learned potential's search, with the other methods as single points on those structures, scaled to their own lattices. They're at 0 K, with one defect in a small periodic cell. Each migration barrier counts from the lowest state in its own cell, so a boundary that binds the mover can have a higher one than the crystal and still carry more. A migration barrier leaves out the cost of forming the defect. Antisites weren't sought beside a guest, while one of the host's own defects stands for any small group that was found with that atom less or more. Too few measurements could be compared to pass or fail our migration barriers in conducting compounds. The mean error of r²SCAN was 1.56 eV for 3 loosely measured activation energies of guests in films of TiN (205% of their size, with all of ours too high). Such measurements disagree widely, and a film may have open gaps between its grains. The perfect crystal's energy, from which a segregation energy counts, is corrected to a cell of 432 sites, by r²SCAN's change there, in every method. "], "members": [{"member": "Σ3 (112)[1-10] symmetric tilt boundary", "r²SCAN": 0.22, "PBEsol": 0.19, "RPBE": 0.23}, {"member": "Σ5 (310)[001] symmetric tilt boundary", "r²SCAN": -0.43, "PBEsol": -0.29, "RPBE": -0.31}, {"member": "Σ3 (111)[1-10] symmetric tilt boundary", "r²SCAN": -0.67, "PBEsol": -0.9, "RPBE": -0.65}], "agreement": {"margin": 0.05, "PBEsol against r²SCAN": {"on_each_member's_sign": {"agree": 3, "disagree": 0}, "on_each_pair's_order": {"agree": 3, "disagree": 0}, "mean_difference": -0.04, "mean_absolute_difference_as_percent_of_the_mean_size": 30.3, "mean_absolute_difference_in_changes_between_members_as_percent_of_their_mean_size": 41.6}, "RPBE against r²SCAN": {"on_each_member's_sign": {"agree": 3, "disagree": 0}, "on_each_pair's_order": {"agree": 3, "disagree": 0}, "mean_difference": 0.05, "mean_absolute_difference_as_percent_of_the_mean_size": 11.4, "mean_absolute_difference_in_changes_between_members_as_percent_of_their_mean_size": 12.4}}}, {"quantity": "migration barrier in the easiest direction less the perfect crystal's, in eV", "methods_and_checks": ["r²SCAN forms and saddles in the DFT code, from a learned potential's search, with the other methods as single points on those structures, scaled to their own lattices. They're at 0 K, with one defect in a small periodic cell. Each migration barrier counts from the lowest state in its own cell, so a boundary that binds the mover can have a higher one than the crystal and still carry more. A migration barrier leaves out the cost of forming the defect. Antisites weren't sought beside a guest, while one of the host's own defects stands for any small group that was found with that atom less or more. Too few measurements could be compared to pass or fail our migration barriers in conducting compounds. The mean error of r²SCAN was 1.56 eV for 3 loosely measured activation energies of guests in films of TiN (205% of their size, with all of ours too high). Such measurements disagree widely, and a film may have open gaps between its grains."], "members": [{"member": "Σ3 (112)[1-10] symmetric tilt boundary", "r²SCAN": -0.55, "PBEsol": -0.52, "RPBE": -0.5}, {"member": "Σ5 (310)[001] symmetric tilt boundary", "r²SCAN": -1.38, "PBEsol": -1.62, "RPBE": -1.34}, {"member": "Σ3 (111)[1-10] symmetric tilt boundary", "r²SCAN": -0.32, "PBEsol": -0.19, "RPBE": -0.25}], "agreement": {"margin": 0.05, "PBEsol against r²SCAN": {"on_each_member's_sign": {"agree": 3, "disagree": 0}, "on_each_pair's_order": {"agree": 3, "disagree": 0}, "mean_difference": -0.0267, "mean_absolute_difference_as_percent_of_the_mean_size": 17.8, "mean_absolute_difference_in_changes_between_members_as_percent_of_their_mean_size": 34.9}, "RPBE against r²SCAN": {"on_each_member's_sign": {"agree": 3, "disagree": 0}, "on_each_pair's_order": {"agree": 3, "disagree": 0}, "mean_difference": 0.0533, "mean_absolute_difference_as_percent_of_the_mean_size": 7.1, "mean_absolute_difference_in_changes_between_members_as_percent_of_their_mean_size": 2.8}}}, {"quantity": "activation energy of that mover's dilute flux in the easiest direction less the perfect crystal's, in eV (with the segregation energy counted)", "methods_and_checks": ["r²SCAN forms and saddles in the DFT code, from a learned potential's search, with the other methods as single points on those structures, scaled to their own lattices. They're at 0 K, with one defect in a small periodic cell. Each migration barrier counts from the lowest state in its own cell, so a boundary that binds the mover can have a higher one than the crystal and still carry more. A migration barrier leaves out the cost of forming the defect. Antisites weren't sought beside a guest, while one of the host's own defects stands for any small group that was found with that atom less or more. Too few measurements could be compared to pass or fail our migration barriers in conducting compounds. The mean error of r²SCAN was 1.56 eV for 3 loosely measured activation energies of guests in films of TiN (205% of their size, with all of ours too high). Such measurements disagree widely, and a film may have open gaps between its grains. The perfect crystal's energy, from which a segregation energy counts, is corrected to a cell of 432 sites, by r²SCAN's change there, in every method. "], "members": [{"member": "Σ3 (112)[1-10] symmetric tilt boundary", "r²SCAN": -0.33, "PBEsol": -0.33, "RPBE": -0.26}, {"member": "Σ5 (310)[001] symmetric tilt boundary", "r²SCAN": -1.82, "PBEsol": -1.91, "RPBE": -1.64}, {"member": "Σ3 (111)[1-10] symmetric tilt boundary", "r²SCAN": -0.98, "PBEsol": -1.08, "RPBE": -0.9}], "agreement": {"margin": 0.05, "PBEsol against r²SCAN": {"on_each_member's_sign": {"agree": 3, "disagree": 0}, "on_each_pair's_order": {"agree": 3, "disagree": 0}, "mean_difference": -0.0633, "mean_absolute_difference_as_percent_of_the_mean_size": 6.1, "mean_absolute_difference_in_changes_between_members_as_percent_of_their_mean_size": 6.7}, "RPBE against r²SCAN": {"on_each_member's_sign": {"agree": 3, "disagree": 0}, "on_each_pair's_order": {"agree": 3, "disagree": 0}, "mean_difference": 0.11, "mean_absolute_difference_as_percent_of_the_mean_size": 10.5, "mean_absolute_difference_in_changes_between_members_as_percent_of_their_mean_size": 7.4}}}]}